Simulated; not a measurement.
{"series": "Wet etching by HO₂⁻, keeping its O–O bond, with 3 further water molecules: Si(OH)₂ in a ring of O and SiH₂", "what_changes": "the ring's size", "about": "These values are gathered from the members' own records, and the series may have further members that aren't given here. A pair of members is compared in the methods that have both. The methods disagree on it if two put it in opposite orders, each by more than any stated margin, and it's otherwise too close to tell if one is within that margin. Signs are counted likewise. A percentage is null where the mean size is within the margin. Agreement between methods doesn't show that they're right.", "quantities": [{"quantity": "the free-energy barrier at 25 °C, in kJ/mol, as the largest rise from the separate reactants, their complex or an intermediate", "methods_and_checks": ["Each cluster is a free molecule, whose name gives the bond that breaks after a dash, or as atoms 1 and 2 of its SMILES, and one step's rate isn't a film's etch rate. The functionals' values are def2-TZVPD single points by PySCF 2.15.1, in SMD water unless another continuum is named, on B3LYP-D4's structures, which a learned potential proposed, and with B3LYP-D4's vibrations. Any CCSD(T) is Psi4 1.11's DLPNO, with MP2's correction to the basis limit and ωB97M-V's solvation. The separate reactants are the cluster alone, and the etchant with its waters, each at 1 mol/L but for water, which is pure. Every method's barrier is along the path whose top is the lowest found by ωB97M-V, though it may start from a minimum beside that path, and every method's highest free energy is on that same path, which needn't be the lowest by the other methods. These calculations missed their check against measurements. ωB97M-V's barriers are 13 kJ/mol (17%) off on average for molecules in water, and order 49 of 53 clearly different pairs rightly, but its differences are about as far off as the measured ones are large. Against films' etch rates it's 27 kJ/mol (30%) off for Si, Ge and their compounds, and 44 (54%) too low for metals' oxides. It orders only 24 of 35 clear pairs of films rightly, and wrongly makes nitride faster than silica in dilute HF, and Ge slower than Si in H₂O₂."], "members": [{"member": "Si(OH)₂–O in the ring Si(OH)₂O(SiH₂O)", "note": "Associative. Its record lists a doubt.", "ωB97M-V": 35.4, "PBE0-D3(BJ)": 37.8, "r²SCAN-D4": 31.4, "LC-ωPBE-D3(BJ)": 35.9, "CCSD(T)": 39.5, "ωB97M-V in C-PCM": 35.8}, {"member": "Si(OH)₂–O in the ring Si(OH)₂O(SiH₂O)₂", "note": "Associative.", "ωB97M-V": 51.5, "PBE0-D3(BJ)": 59.3, "r²SCAN-D4": 53.8, "LC-ωPBE-D3(BJ)": 57.9, "ωB97M-V in C-PCM": 49.9}, {"member": "Si(OH)₂–O in the ring Si(OH)₂O(SiH₂O)₃", "note": "Associative.", "ωB97M-V": 57.7, "PBE0-D3(BJ)": 62.5, "r²SCAN-D4": 58.9, "LC-ωPBE-D3(BJ)": 62.7, "ωB97M-V in C-PCM": 56.8}, {"member": "Si(OH)₂–O in the ring Si(OH)₂O(SiH₂O)₄", "note": "Associative.", "ωB97M-V": 55.0, "PBE0-D3(BJ)": 60.0, "r²SCAN-D4": 55.0, "LC-ωPBE-D3(BJ)": 59.1, "ωB97M-V in C-PCM": 54.6}], "agreement": {"margin": 4.0, "all methods": {"on_each_member's_sign": {"agree": 4, "disagree": 0}, "on_each_pair's_order": {"agree": 3, "disagree": 0, "too_close_to_tell": 3}}, "PBE0-D3(BJ) against ωB97M-V": {"on_each_member's_sign": {"agree": 4, "disagree": 0}, "on_each_pair's_order": {"agree": 3, "disagree": 0, "too_close_to_tell": 3}, "mean_difference": 5.0, "mean_absolute_difference_as_percent_of_the_mean_size": 10.0, "mean_absolute_difference_in_changes_between_members_as_percent_of_their_mean_size": 23.3}, "r²SCAN-D4 against ωB97M-V": {"on_each_member's_sign": {"agree": 4, "disagree": 0}, "on_each_pair's_order": {"agree": 4, "disagree": 0, "too_close_to_tell": 2}, "mean_difference": -0.125, "mean_absolute_difference_as_percent_of_the_mean_size": 3.8, "mean_absolute_difference_in_changes_between_members_as_percent_of_their_mean_size": 28.6}, "LC-ωPBE-D3(BJ) against ωB97M-V": {"on_each_member's_sign": {"agree": 4, "disagree": 0}, "on_each_pair's_order": {"agree": 4, "disagree": 0, "too_close_to_tell": 2}, "mean_difference": 4.0, "mean_absolute_difference_as_percent_of_the_mean_size": 8.0, "mean_absolute_difference_in_changes_between_members_as_percent_of_their_mean_size": 26.4}, "ωB97M-V in C-PCM against ωB97M-V": {"on_each_member's_sign": {"agree": 4, "disagree": 0}, "on_each_pair's_order": {"agree": 4, "disagree": 0, "too_close_to_tell": 2}, "mean_difference": -0.625, "mean_absolute_difference_as_percent_of_the_mean_size": 1.7, "mean_absolute_difference_in_changes_between_members_as_percent_of_their_mean_size": 9.2}}}, {"quantity": "the path's highest free energy above the separate reactants at 25 °C, in kJ/mol", "methods_and_checks": ["Each cluster is a free molecule, whose name gives the bond that breaks after a dash, or as atoms 1 and 2 of its SMILES, and one step's rate isn't a film's etch rate. The functionals' values are def2-TZVPD single points by PySCF 2.15.1, in SMD water unless another continuum is named, on B3LYP-D4's structures, which a learned potential proposed, and with B3LYP-D4's vibrations. Any CCSD(T) is Psi4 1.11's DLPNO, with MP2's correction to the basis limit and ωB97M-V's solvation. The separate reactants are the cluster alone, and the etchant with its waters, each at 1 mol/L but for water, which is pure. Every method's barrier is along the path whose top is the lowest found by ωB97M-V, though it may start from a minimum beside that path, and every method's highest free energy is on that same path, which needn't be the lowest by the other methods. These calculations missed their check against measurements. ωB97M-V's barriers are 13 kJ/mol (17%) off on average for molecules in water, and order 49 of 53 clearly different pairs rightly, but its differences are about as far off as the measured ones are large. Against films' etch rates it's 27 kJ/mol (30%) off for Si, Ge and their compounds, and 44 (54%) too low for metals' oxides. It orders only 24 of 35 clear pairs of films rightly, and wrongly makes nitride faster than silica in dilute HF, and Ge slower than Si in H₂O₂."], "members": [{"member": "Si(OH)₂–O in the ring Si(OH)₂O(SiH₂O)", "ωB97M-V": 25.1, "PBE0-D3(BJ)": 22.6, "r²SCAN-D4": 14.4, "LC-ωPBE-D3(BJ)": 30.0, "CCSD(T)": 31.5, "ωB97M-V in C-PCM": 16.3}, {"member": "Si(OH)₂–O in the ring Si(OH)₂O(SiH₂O)₂", "ωB97M-V": 43.0, "PBE0-D3(BJ)": 46.7, "r²SCAN-D4": 38.7, "LC-ωPBE-D3(BJ)": 52.2, "ωB97M-V in C-PCM": 35.0}, {"member": "Si(OH)₂–O in the ring Si(OH)₂O(SiH₂O)₃", "ωB97M-V": 51.6, "PBE0-D3(BJ)": 54.9, "r²SCAN-D4": 47.7, "LC-ωPBE-D3(BJ)": 59.6, "ωB97M-V in C-PCM": 46.5}, {"member": "Si(OH)₂–O in the ring Si(OH)₂O(SiH₂O)₄", "ωB97M-V": 47.7, "PBE0-D3(BJ)": 52.8, "r²SCAN-D4": 42.5, "LC-ωPBE-D3(BJ)": 56.1, "ωB97M-V in C-PCM": 43.5}], "agreement": {"margin": 4.0, "all methods": {"on_each_member's_sign": {"agree": 4, "disagree": 0}, "on_each_pair's_order": {"agree": 4, "disagree": 0, "too_close_to_tell": 2}}, "PBE0-D3(BJ) against ωB97M-V": {"on_each_member's_sign": {"agree": 4, "disagree": 0}, "on_each_pair's_order": {"agree": 5, "disagree": 0, "too_close_to_tell": 1}, "mean_difference": 2.4, "mean_absolute_difference_as_percent_of_the_mean_size": 8.7, "mean_absolute_difference_in_changes_between_members_as_percent_of_their_mean_size": 27.6}, "r²SCAN-D4 against ωB97M-V": {"on_each_member's_sign": {"agree": 4, "disagree": 0}, "on_each_pair's_order": {"agree": 4, "disagree": 0, "too_close_to_tell": 2}, "mean_difference": -6.03, "mean_absolute_difference_as_percent_of_the_mean_size": 14.4, "mean_absolute_difference_in_changes_between_members_as_percent_of_their_mean_size": 25.3}, "LC-ωPBE-D3(BJ) against ωB97M-V": {"on_each_member's_sign": {"agree": 4, "disagree": 0}, "on_each_pair's_order": {"agree": 4, "disagree": 0, "too_close_to_tell": 2}, "mean_difference": 7.62, "mean_absolute_difference_as_percent_of_the_mean_size": 18.2, "mean_absolute_difference_in_changes_between_members_as_percent_of_their_mean_size": 15.8}, "ωB97M-V in C-PCM against ωB97M-V": {"on_each_member's_sign": {"agree": 4, "disagree": 0}, "on_each_pair's_order": {"agree": 5, "disagree": 0, "too_close_to_tell": 1}, "mean_difference": -6.53, "mean_absolute_difference_as_percent_of_the_mean_size": 15.6, "mean_absolute_difference_in_changes_between_members_as_percent_of_their_mean_size": 19.8}}}]}